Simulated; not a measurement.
{"material": "P6₃/mmc NiAs(10-10) on P4/nmm BiOCl(001)", "family": "metals on semiconductors and insulators", "design": {"substrate": "BiOCl", "film": "NiAs", "fit": 1}, "method": "One abrupt interface between two stoichiometric slabs in vacuum, at 0 K, with the film strained to the substrate. Indices are on the axes of each space group's standard setting. Each crystal was relaxed beforehand in r²SCAN+rVV10 in VASP. The learned potential PET-MAD ranked its faces and endings, and with D3 chose the arrangement, and but for magnetic metals and some other magnets set the film's thinning and inner displacements and each slab's far face, which DFT holds as they are. r²SCAN+rVV10 in our DFT code (PAW, 480 eV, dipole correction) relaxed up to 6 Å on each side of the interface, and the same atoms of each slab alone, for up to three pairs of endings. The values are those of the pair with the highest work of separation less the cost of its two cuts, which is the potential's less what the bare slabs gain in DFT. Band edges are those of the unstrained bulk crystals in HSE06, plus any spin–orbit shift, lined up by the atoms' potentials in each slab's middle, and followed to the interface along any field there. The spin–orbit shifts of BiOCl are HSE06's own, on that build. They're how far the whole zone's edges move, against the mean potential, when the coupling is turned on.", "check_against_measurements": {"summary": "The barriers were compared with published measurements on 249 pairs, whatever face was measured and with a pair's two barriers related by its measured gap, and were 0.45 eV off for electrons and 0.53 for holes (root mean square), with the largest misses on wide gaps. Their differences between two substrates under one metal beat predicting none, though for electrons only narrowly without the gaps of over 5 eV, but those between two metals on one substrate didn't: they were 0.44 eV off against 0.38, though 70% of those measured at 0.2 eV or more had the right sign. The works were compared with those of 62 pairs, mostly from liquid drops on ceramics or glass and then raised by 28% (the median by which the solid metals' calculated surface energies exceed their liquids' measured surface tensions), and were 0.76 J/m² too high on average, most of all on nitrides, SiC and diamond, and their differences were worse than predicting none (1.04 against 0.54 J/m²). The dipole is unchecked. Where two metals' barriers were calculated to differ by 0.65 eV or more, the measured difference was typically a third of that, so a ranking of metals is the calculation's, and may not hold in real contacts. The 25 electron barriers that were calculated at 0.6 eV or less, with 1.5 eV or more for holes, were 0.5 eV too low on average. About a fifth of the library was added after this comparison: most of its magnets, ordered alloys and semimetals, every crystal of over 24 atoms, and those with Pr, Nd or a noble gas. Eleven electron barriers with those metals, seven of them Cr's, were then 0.77 eV off, or 0.43 without Cr on BN, which was 2.2 eV too low. Three more were stopped unfinished.", "properties": {"electron barrier": {"bar": "missed, with an error in a change of substrate of 0.63 eV, against a bar of 0.40 and 1.31 for predicting no change", "least_change_taken_as_resolved": "0.65 eV"}, "hole barrier": {"bar": "missed, with an error in a change of substrate of 0.80 eV, against a bar of 0.40 and 1.71 for predicting no change", "least_change_taken_as_resolved": "0.8 eV"}}, "failed": {"a barrier's change between two metals on one substrate": "an error of 0.44 eV, against a bar of 0.40 and 0.38 for predicting no change", "work of separation": "an error in a change of 1.04 J/m², against a bar of 0.45 and 0.54 for predicting no change"}}, "known_limit": "Against measurements of liquid metals on crystals with a gap, this method's works of separation did worse than predicting no change. They are those of ideal, clean faces, and can be many times the measured ones, above all on diamond, SiC and nitrides.", "warnings": ["Nothing tests how far the two crystals would react in time, or whether this interface could be grown. Other faces, endings or oxygen contents can give very different values."], "caution": "Some of these results are doubtful; see the notes after them.", "substrate": {"formula": "BiOCl", "space_group": "P4/nmm", "lattice_lengths_A": [3.893, 3.893, 7.352], "face": "(001)", "cells_in_the_ending": 1, "outer_planes_before_relaxing": "Cl, Bi at 1.3 Å, O₂ at 2.6 Å", "on_the_relaxed_bare_face": "each element's outermost atom lies at a depth of 0.0 Å for Cl, 1.4 Å for Bi and 2.6 Å for O", "hse06_gap_eV": 3.24, "r2scan_rvv10_gap_without_spin_orbit_coupling_eV": 3.0, "spin_orbit_coupling_included": true, "bare_ionisation_energy_eV": 8.23, "bare_electron_affinity_eV": 4.98}, "film": {"formula": "NiAs", "space_group": "P6_3/mmc", "lattice_lengths_A": [3.593, 3.593, 4.999], "face": "(10-10)", "cells_in_the_ending": 1, "outer_planes_before_relaxing": "As, Ni₂ at 1.0 Å, As at 2.1 Å", "on_the_relaxed_bare_face": "each element's outermost atom lies at a depth of 0.0 Å for As and 1.1 Å for Ni", "note": "The lattice lengths are the unstrained crystal's, and the bare levels the strained film's.", "bare_work_function_eV": 5.0}, "fit": "5 cells of NiAs(10-10) on 6 of BiOCl(001), with [2-423] along [120], in 90.9 Å² and 188 atoms; the film is strained by +4.5% and −3.1% in the plane and −0.4% along its normal", "values": {"electron_barrier_eV": null, "hole_barrier_eV": null, "work_of_separation_J_per_m2": 0.27, "shortest_distance_across_A": 3.15, "interface_dipole_eV": null}, "standard_errors": {"electron_barrier_eV": null, "hole_barrier_eV": null, "interface_dipole_eV": null}, "definitions": {"electron_barrier_eV": "The substrate's conduction edge less the Fermi level.", "hole_barrier_eV": "The Fermi level less the substrate's valence edge.", "work_of_separation_J_per_m2": "The energy to part the interface into two relaxed slabs, with the film still strained.", "shortest_distance_across_A": "The shortest distance between an atom of the substrate and one of the film.", "interface_dipole_eV": "How far joining raises the film's levels against the substrate's, from where a common vacuum level puts them.", "standard_errors": "Rough allowances for tied endings, a field in a slab, charge in r²SCAN's bands or a semimetal's gap on the k-mesh. They aren't statistical, and leave out the method's own error."}, "search": ["the learned potential PET-MAD, with D3's dispersion, relaxed 32 placings, and has a work of separation of 0.30 J/m² for this one", "BiOCl ends, before relaxing and in one cell of its face, in Cl, Bi at 1.3 Å, O₂ at 2.6 Å", "NiAs ends, before relaxing and in one cell of its face, in As, Ni₂ at 1.0 Å, As at 2.1 Å"], "other_endings": [], "bonding": "shortest distance across 3.15 Å (As–Cl, the film's atom first); contacts within 1.17 times their covalent radii and 0.7 Å of both atoms' shortest: none", "structure": {"cell_A": [[3.893, 7.786, 0.0], [-7.786, 7.786, 0.0], [0.0, 0.0, 48.0]], "symbols": "Cl Bi O O Bi Cl Cl Bi O O Bi Cl Cl Bi O O Bi Cl Cl Bi O O Bi Cl Cl Bi O O Bi Cl Cl Bi O O Bi Cl Cl Bi O O Bi Cl Cl Bi O O Bi Cl Cl Bi O O Bi Cl Cl Bi O O Bi Cl Cl Bi O O Bi Cl Cl Bi O O Bi Cl Cl Bi O O Bi Cl Cl Bi O O Bi Cl Cl Bi O O Bi Cl Cl Bi O O Bi Cl Cl Bi O O Bi Cl Cl Bi O O Bi Cl As Ni Ni As As Ni Ni As As Ni Ni As As Ni Ni As As Ni Ni As As Ni Ni As As Ni Ni As As Ni Ni As As Ni Ni As As Ni Ni As As Ni Ni As As Ni Ni As As Ni Ni As As Ni Ni As As Ni Ni As As Ni Ni As As Ni Ni As As Ni Ni As As Ni Ni As As Ni Ni As", "substrate_atoms": 108, "positions_from_the_learned_potential_A": [[-1.95, 3.9, 7.12], [-3.9, 5.84, 8.49], [-3.89, 3.9, 9.75], [-1.95, 5.84, 9.75], [-1.95, 3.9, 11.0], [-3.89, 5.84, 12.33], [-1.95, 3.89, 14.51], [-3.89, 5.84, 15.84], [-3.89, 3.89, 17.1], [-1.95, 5.84, 17.1], [-1.95, 3.89, 18.36], [-3.89, 5.84, 19.69], [-1.95, 3.89, 21.86], [-3.9, 5.84, 23.16], [-3.89, 3.89, 24.43], [-1.95, 5.84, 24.43], [-1.96, 3.89, 25.66], [-3.88, 5.84, 27.05], [-1.95, 7.79, 7.12], [-3.9, 9.73, 8.49], [-3.89, 7.79, 9.75], [-1.95, 9.73, 9.75], [-1.95, 7.79, 11.0], [-3.89, 9.73, 12.33], [-1.95, 7.79, 14.51], [-3.89, 9.73, 15.84], [-3.89, 7.79, 17.1], [-1.95, 9.73, 17.1], [-1.95, 7.79, 18.36], [-3.89, 9.73, 19.69], [-1.95, 7.79, 21.86], [-3.9, 9.73, 23.15], [-3.9, 7.79, 24.43], [-1.95, 9.73, 24.42], [-1.95, 7.79, 25.65], [-3.93, 9.77, 27.05], [-1.95, 11.68, 7.12], [-3.9, 13.63, 8.49], [-3.89, 11.68, 9.75], [-5.84, 5.84, 9.75], [-1.95, 11.68, 11.0], [-3.89, 13.63, 12.33], [-1.95, 11.68, 14.51], [-3.89, 13.63, 15.84], [-3.89, 11.68, 17.1], [-5.84, 5.84, 17.1], [-1.95, 11.68, 18.36], [-3.89, 13.63, 19.69], [-1.95, 11.68, 21.86], [-3.9, 13.63, 23.16], [-3.9, 11.68, 24.42], [-1.94, 13.62, 24.43], [-1.95, 11.68, 25.65], [-3.85, 13.56, 27.02], [-5.84, 7.79, 7.12], [-0.0, 1.95, 8.49], [-0.0, 0.0, 9.75], [-5.84, 9.73, 9.75], [-5.84, 7.79, 11.0], [0.0, 1.95, 12.33], [-5.84, 7.79, 14.51], [0.0, 1.95, 15.84], [0.0, 0.0, 17.1], [-5.84, 9.73, 17.1], [-5.84, 7.79, 18.36], [0.0, 1.95, 19.69], [-5.84, 7.79, 21.86], [-0.0, 1.95, 23.16], [-7.78, 7.79, 24.44], [-5.84, 9.74, 24.43], [-5.83, 7.79, 25.68], [-0.0, 1.93, 27.1], [1.95, 3.9, 7.12], [-0.0, 5.84, 8.49], [-0.0, 3.9, 9.75], [1.94, 5.84, 9.75], [1.94, 3.9, 11.0], [0.0, 5.84, 12.33], [1.95, 3.89, 14.51], [0.0, 5.84, 15.84], [0.0, 3.89, 17.1], [1.95, 5.84, 17.1], [1.95, 3.89, 18.36], [0.0, 5.84, 19.69], [1.95, 3.89, 21.86], [-0.0, 5.84, 23.16], [-0.01, 3.9, 24.43], [1.95, 5.84, 24.43], [-5.84, 11.67, 25.65], [-0.02, 5.9, 27.02], [1.95, 7.79, 7.12], [-0.0, 9.73, 8.49], [-0.0, 7.79, 9.75], [-1.95, 1.95, 9.75], [1.94, 7.79, 11.0], [-0.0, 9.73, 12.33], [1.95, 7.79, 14.51], [-0.0, 9.73, 15.84], [0.0, 7.79, 17.1], [-1.95, 1.95, 17.1], [1.95, 7.79, 18.36], [-0.0, 9.73, 19.69], [1.95, 7.79, 21.86], [-0.0, 9.73, 23.15], [-0.0, 7.79, 24.42], [1.95, 9.73, 24.43], [1.95, 7.8, 25.66], [0.02, 9.7, 27.04], [-0.39, 1.79, 40.88], [2.5, 7.68, 39.78], [1.39, 9.91, 39.79], [-0.78, 10.35, 38.99], [1.95, 8.8, 37.83], [0.98, 6.85, 36.86], [-0.2, 9.2, 36.86], [-3.11, 3.35, 35.82], [-0.39, 1.79, 34.82], [2.56, 7.63, 33.83], [1.38, 9.98, 33.77], [-0.75, 10.39, 32.83], [2.12, 8.53, 31.65], [-7.3, 8.46, 30.88], [-1.28, 2.91, 30.9], [-3.14, 3.72, 29.75], [-2.72, 6.46, 40.88], [-3.73, 4.57, 39.78], [-4.84, 6.8, 39.79], [-7.01, 7.24, 38.99], [-4.28, 5.69, 37.83], [-1.35, 11.52, 36.86], [-2.53, 13.87, 36.86], [-5.45, 8.02, 35.82], [-2.72, 6.47, 34.82], [-3.72, 4.54, 33.84], [-4.84, 6.85, 33.82], [-6.96, 7.19, 32.82], [-4.28, 5.69, 31.58], [-1.8, 5.43, 30.88], [-3.33, 7.71, 30.8], [-5.42, 7.69, 29.72], [-5.06, 11.13, 40.88], [-6.06, 9.24, 39.78], [0.61, 3.68, 39.79], [-1.56, 4.13, 38.99], [1.17, 2.57, 37.83], [0.2, 0.62, 36.86], [-0.98, 2.97, 36.86], [0.0, 4.91, 35.82], [-5.06, 11.14, 34.82], [-6.05, 9.18, 33.77], [0.56, 3.74, 33.83], [-1.6, 4.19, 32.84], [0.99, 2.83, 31.65], [-4.83, 9.71, 30.89], [2.33, 4.71, 30.85], [0.14, 4.63, 29.77], [0.39, 8.02, 40.88], [-0.61, 6.13, 39.78], [-1.72, 8.35, 39.79], [-3.89, 8.8, 38.99], [-1.16, 7.25, 37.83], [-2.13, 5.29, 36.86], [-3.31, 7.64, 36.86], [-2.33, 9.58, 35.82], [0.39, 8.02, 34.82], [-0.58, 6.11, 33.75], [-1.75, 8.43, 33.8], [-3.92, 8.78, 32.81], [-1.18, 7.58, 31.63], [0.78, 6.66, 30.88], [0.14, 9.44, 30.89], [-2.16, 9.5, 29.79], [-1.94, 12.69, 40.88], [-2.95, 10.8, 39.78], [-4.06, 13.03, 39.79], [1.56, 5.68, 38.99], [-3.5, 11.92, 37.83], [-4.47, 9.96, 36.86], [2.14, 4.53, 36.86], [3.12, 6.47, 35.82], [-1.94, 12.7, 34.82], [-2.92, 10.74, 33.8], [-4.07, 13.04, 33.72], [1.56, 5.68, 32.85], [-3.49, 11.58, 31.6], [-1.35, 11.45, 30.81], [-2.86, 13.73, 30.88], [2.97, 6.75, 29.77]], "relaxed_positions_A": [[-1.95, 3.9, 7.12], [-3.9, 5.84, 8.49], [-3.89, 3.9, 9.75], [-1.95, 5.84, 9.75], [-1.95, 3.9, 11.0], [-3.89, 5.84, 12.33], [-1.95, 3.89, 14.51], [-3.89, 5.84, 15.84], [-3.89, 3.89, 17.1], [-1.95, 5.84, 17.1], [-1.95, 3.89, 18.36], [-3.89, 5.84, 19.69], [-1.95, 3.89, 21.86], [-3.89, 5.84, 23.18], [-3.88, 3.89, 24.43], [-1.95, 5.85, 24.44], [-1.95, 3.89, 25.68], [-3.88, 5.86, 27.02], [-1.95, 7.79, 7.12], [-3.9, 9.73, 8.49], [-3.89, 7.79, 9.75], [-1.95, 9.73, 9.75], [-1.95, 7.79, 11.0], [-3.89, 9.73, 12.33], [-1.95, 7.79, 14.51], [-3.89, 9.73, 15.84], [-3.89, 7.79, 17.1], [-1.95, 9.73, 17.1], [-1.95, 7.79, 18.36], [-3.89, 9.73, 19.69], [-1.95, 7.79, 21.86], [-3.89, 9.73, 23.18], [-3.9, 7.79, 24.43], [-1.95, 9.74, 24.42], [-1.94, 7.79, 25.67], [-3.95, 9.77, 27.04], [-1.95, 11.68, 7.12], [-3.9, 13.63, 8.49], [-3.89, 11.68, 9.75], [-5.84, 5.84, 9.75], [-1.95, 11.68, 11.0], [-3.89, 13.63, 12.33], [-1.95, 11.68, 14.51], [-3.89, 13.63, 15.84], [-3.89, 11.68, 17.1], [-5.84, 5.84, 17.1], [-1.95, 11.68, 18.36], [-3.89, 13.63, 19.69], [-1.95, 11.68, 21.86], [-3.89, 13.63, 23.18], [-3.89, 11.67, 24.44], [-1.94, 13.61, 24.43], [-1.95, 11.68, 25.67], [-3.83, 13.56, 26.99], [-5.84, 7.79, 7.12], [-0.0, 1.95, 8.49], [-0.0, 0.0, 9.75], [-5.84, 9.73, 9.75], [-5.84, 7.79, 11.0], [0.0, 1.95, 12.33], [-5.84, 7.79, 14.51], [0.0, 1.95, 15.84], [0.0, 0.0, 17.1], [-5.84, 9.73, 17.1], [-5.84, 7.79, 18.36], [0.0, 1.95, 19.69], [-5.84, 7.79, 21.86], [0.0, 1.95, 23.18], [-7.77, 7.79, 24.43], [-5.84, 9.74, 24.44], [-5.83, 7.79, 25.7], [0.0, 1.94, 27.08], [1.95, 3.9, 7.12], [-0.0, 5.84, 8.49], [-0.0, 3.9, 9.75], [1.94, 5.84, 9.75], [1.94, 3.9, 11.0], [0.0, 5.84, 12.33], [1.95, 3.89, 14.51], [0.0, 5.84, 15.84], [0.0, 3.89, 17.1], [1.95, 5.84, 17.1], [1.95, 3.89, 18.36], [0.0, 5.84, 19.69], [1.95, 3.89, 21.86], [0.01, 5.84, 23.18], [-0.01, 3.89, 24.44], [1.95, 5.84, 24.43], [-5.84, 11.67, 25.68], [-0.02, 5.93, 26.99], [1.95, 7.79, 7.12], [-0.0, 9.73, 8.49], [-0.0, 7.79, 9.75], [-1.95, 1.95, 9.75], [1.94, 7.79, 11.0], [0.0, 9.73, 12.33], [1.95, 7.79, 14.51], [0.0, 9.73, 15.84], [0.0, 7.79, 17.1], [-1.95, 1.95, 17.1], [1.95, 7.79, 18.36], [0.0, 9.73, 19.69], [1.95, 7.79, 21.86], [0.0, 9.74, 23.17], [0.0, 7.79, 24.43], [1.95, 9.73, 24.44], [1.95, 7.8, 25.68], [0.03, 9.69, 27.01], [-0.39, 1.78, 40.95], [2.5, 7.68, 39.84], [1.39, 9.9, 39.85], [-0.78, 10.35, 39.05], [1.94, 8.8, 37.89], [0.98, 6.84, 36.93], [-0.2, 9.19, 36.92], [-3.12, 3.34, 35.88], [-0.39, 1.79, 34.88], [2.55, 7.62, 33.89], [1.39, 9.97, 33.84], [-0.74, 10.37, 32.89], [2.11, 8.53, 31.7], [-7.32, 8.45, 30.93], [-1.29, 2.9, 30.95], [-3.13, 3.74, 29.8], [-2.73, 6.45, 40.95], [-3.73, 4.56, 39.84], [-4.84, 6.79, 39.85], [-7.01, 7.23, 39.05], [-4.28, 5.68, 37.89], [-1.36, 11.51, 36.93], [-2.54, 13.87, 36.92], [-5.45, 8.01, 35.88], [-2.73, 6.46, 34.88], [-3.73, 4.53, 33.89], [-4.84, 6.84, 33.87], [-6.96, 7.17, 32.86], [-4.29, 5.7, 31.61], [-1.81, 5.44, 30.93], [-3.34, 7.73, 30.87], [-5.44, 7.67, 29.78], [-5.06, 11.12, 40.95], [-6.07, 9.23, 39.84], [0.61, 3.67, 39.85], [-1.56, 4.12, 39.05], [1.17, 2.57, 37.89], [0.2, 0.61, 36.93], [-0.98, 2.97, 36.92], [-0.0, 4.9, 35.88], [-5.06, 11.13, 34.88], [-6.07, 9.17, 33.85], [0.56, 3.73, 33.88], [-1.61, 4.19, 32.88], [0.98, 2.82, 31.7], [-4.86, 9.72, 30.93], [2.32, 4.69, 30.91], [0.13, 4.61, 29.85], [0.39, 8.01, 40.95], [-0.62, 6.12, 39.84], [-1.73, 8.35, 39.85], [-3.9, 8.79, 39.05], [-1.17, 7.24, 37.89], [-2.14, 5.28, 36.93], [-3.32, 7.64, 36.92], [-2.34, 9.57, 35.88], [0.39, 8.02, 34.88], [-0.58, 6.1, 33.83], [-1.76, 8.43, 33.85], [-3.94, 8.8, 32.86], [-1.19, 7.58, 31.68], [0.76, 6.66, 30.95], [0.15, 9.44, 30.93], [-2.08, 9.47, 29.86], [-1.95, 12.68, 40.95], [-2.95, 10.79, 39.84], [-4.06, 13.02, 39.85], [1.55, 5.68, 39.05], [-3.51, 11.91, 37.89], [-4.47, 9.95, 36.93], [2.13, 4.52, 36.92], [3.11, 6.46, 35.88], [-1.95, 12.69, 34.88], [-2.92, 10.72, 33.84], [-4.09, 13.03, 33.81], [1.56, 5.67, 32.9], [-3.5, 11.57, 31.65], [-1.35, 11.46, 30.9], [-2.87, 13.72, 30.9], [2.94, 6.75, 29.84]], "largest_force_eV_per_A": 0.073}, "notes_on_the_results": {"warnings": ["The comparison with measurements had no search of the whole zone, and took every spin–orbit shift from r²SCAN, so it doesn't test how the edges of BiOCl are found here."], "why_null": "Values of electron_barrier_eV, hole_barrier_eV and interface_dipole_eV that aren't known to be sound are left out."}, "run_times": ["structure search with the learned potential PET-MAD and D3 (188 atoms): 476 s on 16 vCPUs (AMD EPYC).", "r²SCAN+rVV10 potentials and edges of a bulk crystal in our DFT code (6 atoms): 4 s on 16 vCPUs (AMD EPYC).", "HSE06 band edges of a bulk crystal in our DFT code (6 atoms): 6 s on 16 vCPUs (AMD EPYC).", "r²SCAN+rVV10 relaxation of a slab in our DFT code, 3 runs (80 to 188 atoms): 50 to 586 s each on 16 vCPUs (Intel Xeon).", "r²SCAN+rVV10 single point of a slab in our DFT code (188 atoms): 385 s on 60 vCPUs (Intel Xeon).", "r²SCAN+rVV10 single point of a slab in our DFT code, 2 runs (80 to 108 atoms): 172 to 341 s each on 16 vCPUs (Intel Xeon).", "HSE06 band edges of BiOCl, at listed points and over the zone, in our DFT code (6 atoms): 12 s on 16 vCPUs (AMD EPYC).", "HSE06 band edges of BiOCl over the zone, without and with spin–orbit coupling, each started from r²SCAN, in our DFT code (6 atoms): 32 s on 16 vCPUs (Intel Xeon)."]}